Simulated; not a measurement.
{"series": "Adsorption of CoCp2 on monoclinic HfO₂(-111)", "what_changes": "how the surface is ended", "about": "These values are gathered from the members' own records, and the series may have further members that aren't given here. A pair of members is compared in the methods that have both. The methods disagree on it if two put it in opposite orders, each by more than any stated margin, and it's otherwise too close to tell if one is within that margin. Signs are counted likewise. A percentage is null where the mean size is within the margin. Agreement between methods doesn't show that they're right.", "quantities": [{"quantity": "adsorption energy, in eV", "methods_and_checks": ["Plane-wave PAW DFT, with one adsorbate in a periodic slab's cell. A learned potential proposed the poses, r²SCAN+rVV10 relaxed the best, and the other functionals took its lowest structure, which they relaxed again on metals and left as it was elsewhere, so another form may be lower in them. Each value is for the lowest structure found in which the adsorbate stays whole, counted from the clean slab and the free adsorbate, and is negative for binding. A member that reacted in every start, or in effect in its lowest structure, is missing. Reactions weren't searched for and no barrier was calculated, so a member with no remark on a lower product may be only metastable too. Members can also differ in their cell, as each one's coverage shows, and unlike surfaces in their slab's thickness and in how fully they're ended."], "members": [{"member": "bare monoclinic HfO₂(-111)", "note": "0.8 per nm²; C partly bonded to the surface's Hf at 2.97 Å; its class is unchecked against measurements", "r²SCAN+rVV10": -1.12, "rev-vdW-DF2": -0.9, "RPBE-D3": -0.88, "HSE06-D3": -1.16, "ωB97M-V": -1.15}, {"member": "chlorinated monoclinic HfO₂(-111), with 2.3 terminal Cl and 6.9 bridging Cl per nm²", "note": "0.8 per nm²; no bond to the surface; its class is unchecked against measurements; its own record has a doubt", "r²SCAN+rVV10": -0.7, "rev-vdW-DF2": -0.8, "RPBE-D3": -0.8, "HSE06-D3": -0.5}, {"member": "fluorinated monoclinic HfO₂(-111), with 18.3 F per nm²", "note": "0.8 per nm²; no bond to the surface, with 3 Hf–F bonds of the slab opened; counted from a metastable form of the clean slab; its class is unchecked against measurements", "r²SCAN+rVV10": -0.96, "rev-vdW-DF2": -1.01, "RPBE-D3": -1.13, "HSE06-D3": -0.84, "ωB97M-V": -0.48}, {"member": "hydroxylated monoclinic HfO₂(-111), with 2.3 terminal OH and 2.3 bridging OH per nm²", "note": "0.8 per nm²; C bonded to the surface's Hf at 2.69 Å; its class is unchecked against measurements", "r²SCAN+rVV10": -1.0, "rev-vdW-DF2": -0.8, "RPBE-D3": -0.82, "HSE06-D3": -1.02, "ωB97M-V": -0.96}, {"member": "hydroxylated monoclinic HfO₂(-111), with 2.3 terminal OH, 2.3 bridging OH and 2.3 H₂O per nm²", "note": "0.8 per nm²; C bonded to the surface's Hf at 2.82 Å; its class is unchecked against measurements", "r²SCAN+rVV10": -0.84, "rev-vdW-DF2": -0.66, "RPBE-D3": -0.69, "HSE06-D3": -0.84, "ωB97M-V": -0.81}], "agreement": {"margin": 0.05, "all methods": {"on_each_member's_sign": {"agree": 5, "disagree": 0}, "on_each_pair's_order": {"agree": 5, "disagree": 4, "too_close_to_tell": 1}}, "rev-vdW-DF2 against r²SCAN+rVV10": {"on_each_member's_sign": {"agree": 5, "disagree": 0}, "on_each_pair's_order": {"agree": 6, "disagree": 2, "too_close_to_tell": 2}, "mean_difference": 0.09, "mean_absolute_difference_as_percent_of_the_mean_size": 16.2, "mean_absolute_difference_in_changes_between_members_as_percent_of_their_mean_size": 89.0}, "RPBE-D3 against r²SCAN+rVV10": {"on_each_member's_sign": {"agree": 5, "disagree": 0}, "on_each_pair's_order": {"agree": 6, "disagree": 2, "too_close_to_tell": 2}, "mean_difference": 0.06, "mean_absolute_difference_as_percent_of_the_mean_size": 18.2, "mean_absolute_difference_in_changes_between_members_as_percent_of_their_mean_size": 110.0}, "HSE06-D3 against r²SCAN+rVV10": {"on_each_member's_sign": {"agree": 5, "disagree": 0}, "on_each_pair's_order": {"agree": 8, "disagree": 0, "too_close_to_tell": 2}, "mean_difference": 0.052, "mean_absolute_difference_as_percent_of_the_mean_size": 8.2, "mean_absolute_difference_in_changes_between_members_as_percent_of_their_mean_size": 62.0}, "ωB97M-V against r²SCAN+rVV10": {"on_each_member's_sign": {"agree": 4, "disagree": 0}, "on_each_pair's_order": {"agree": 4, "disagree": 1, "too_close_to_tell": 1}, "mean_difference": 0.13, "mean_absolute_difference_as_percent_of_the_mean_size": 14.8, "mean_absolute_difference_in_changes_between_members_as_percent_of_their_mean_size": 175.0}}}]}